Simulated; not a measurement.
{"formula": "Y3Pd2Sn3", "space_group": "Cmcm", "property": "Bader charges", "method": {"name": "r²SCAN, with Bader's analysis of the density", "program": "our DFT code", "known_error": "In our tests on over 100 crystals, our DFT code's and VASP's mean charges of an element differed by 0.01 e in the median, and by about 0.3 e at most, in perchlorates, where our DFT code's match a calculation with all the electrons."}, "notes": ["Sites are numbered by element in the order of the structure's list, and are given only where an element's atoms differ by 0.05 e or more.", "A Bader charge is not an oxidation state: in a salt it's usually smaller, and in an alloy it also counts how the atoms share the space.", "Our own script averages the atoms' charges, and gives any maximum of the density on a bond between two like atoms of a non-metal or metalloid to those atoms.", "Electrons between the atoms, as in an electride, count as an atom's unless the density has a maximum there.", "The values leave out spin–orbit coupling."], "values": {"mean_charges_e": {"Y": 1.66, "Pd": -1.28, "Sn": -0.81}, "charges_of_unlike_sites_e": {"Sn1": -1.39, "Sn2": -0.52}, "mean_basin_volumes_Å3": {"Y": 17.0, "Pd": 25.2, "Sn": 28.9}}, "structure": {"cell": {"a": 4.539, "b": 10.931, "c": 15.185}, "sites": [["Y", "4c", 0, 0.1458, 0.25], ["Y", "8f", 0, 0.4164, 0.1096], ["Pd", "8f", 0, 0.2949, 0.6058], ["Sn", "4c", 0, 0.8546, 0.25], ["Sn", "8f", 0, 0.1232, 0.0375]], "relaxed_in": "r²SCAN", "starting_structure": "a guess, made by putting other elements into another crystal's structure, and relaxing or resizing it with learned potentials"}, "ground_state": {"method": "r²SCAN", "program": "our DFT code", "energy_above_hull_meV_per_atom": 7, "magnetic_order": "none"}, "run_times": {"this_property": ["Our DFT code, r²SCAN single point with Bader charges (16 atoms, 288 k-points): 23 s on 16 vCPUs (AMD EPYC)."]}}